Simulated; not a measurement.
{"property": "structure and energy of a dislocation's core", "host": "ZnSe", "host_structure": "zinc-blende", "dislocation": "Frank partial of vacancy type", "burgers_vector": "1/3⟨111⟩, 3.27 Å long", "line": "⟨110⟩", "fault_plane": "{111}", "form": "another bonding, which relaxed from the start '5/7 ring, with every atom fourfold' (rings as seen along the line)", "series": "The Frank partial of vacancy type by host and by form, and the dislocations of ZnSe.", "cell": "A periodic cell of 308 atoms, 8.0 Å long along the line, has two straight dislocations of opposite sign, joined by a ribbon of intrinsic stacking fault. Each lies 17 Å from the nearest other, and the cell was strained to cancel its mean stress, except along the line. The two cores are chemically unlike, and can carry opposite charges, which shifts each one's electrostatic potential.", "method": "Plane-wave PAW DFT, at 0 K, with no vibrations or spin–orbit coupling. Every run has a cutoff of 330 eV (the middle of its fade, and below the program's default for many elements), with the DFT code's larger frozen core for Se, and Gaussian smearing of 0.01 eV. r²SCAN relaxed the structures, at its own lattice. The values in HSE06 and a dielectric-dependent r²SCAN hybrid (15.6% exact exchange, which is 1/ε∞ in r²SCAN) are single points on those. Each supercell's energy follows the DFT code's search for lower electronic states, magnetic ones included. Forces are under 0.005 eV/Å on a 1×1×2 k-mesh that is shifted by a quarter step. The final energies and bands are on Γ-centred meshes, of 1×1×6 in r²SCAN, and 1×1×4 in HSE06 and the dielectric-dependent r²SCAN hybrid.", "search": "Classical potentials, fitted to other crystals of this sort or to this one, relaxed 7346 starts from elasticity, some after heating. DFT relaxed 3 of their low or well-known forms. The learned potential PET-MAD then relaxed 480 random leaps from the lowest, and DFT relaxed 4 of its other forms. Any that then split widely, glided or reacted with its partner is left out, though it may be lower. Only neutral, stoichiometric cells of this period were tried.", "definition": "Energies are for each Å of one dislocation, as the mean of the two. The excess is over the same atoms in the perfect crystal, and depends on this cell. The core's energy is that less the array's anisotropic elastic energy and the fault's, such that a lone dipole of width d along x has 2 E_core + 2 K ln(d/b) + γd. So it depends on the choice of b as the core's radius. The excess volume is the cell's over the crystal's for the same atoms, at the crystal's length along the line. Forms are compared by the core's energy, with r²SCAN's elastic and fault energies in every method.", "known_errors": "This kind of calculation missed its check against measurements. Only 4 of 11 HSE06 level depths were within a factor of 1.5 (median error 61%), and those of partials in CdTe, ZnSe and GaN, which charge each other in these cells, were 680–850% too deep. r²SCAN matched 9 of 11 imaged forms, no better than guessing, missing AlN's edge and GaN's mixed core. Two spacings in CdTe were 1% and 11% too wide. Energies and bond lengths are unchecked. For the lowest forms of 12 partials and Lomer dislocations, a cell with 1.8 times the atoms changed the core's energy by 0.005 eV/Å (2%) on average, and the array's HSE06 gap by 0.05 eV (5%). Split and metallic cores can change several times as much. In 19 random cases, twice as many leaps from another seed found a lower form twice, by up to 0.015 eV/Å (4%), and once missed the first search's, by 0.07 eV/Å (12%). In 58 tests of r²SCAN, PBEsol and RPBE on small cells, these settings gave forces within 0.5% of those at 600 eV with the default cores.", "excess_energy_eV_per_ang": {"r²SCAN": 0.949, "HSE06": 0.941, "dielectric-dependent r²SCAN hybrid": 0.984}, "agreement": "They span 0.043 eV/Å, or 4% of their mean size.", "in_r²SCAN": {"core_energy_eV_per_ang": 0.792, "elastic_energy_eV_per_ang": 0.143, "prefactor_K_eV_per_ang": 0.24, "fault_energy_mJ_per_m2": 19, "excess_volume_ang3_per_ang": 0.8, "crystal": {"lattice_ang": {"a": 5.667}, "stiffness_GPa": {"C11": 90, "C12": 53, "C44": 41}}}, "forms": {"energy_over_r²SCAN's_lowest_form_eV_per_ang": {"Zn core: a bonding that the learned potential proposed, split or spread over 9 Å; Se core: a bonding that the learned potential proposed, split or spread over 11 Å": {"r²SCAN": 0.0, "HSE06": 0.0, "dielectric-dependent r²SCAN hybrid": 0.0}, "Zn core: a bonding that a classical potential proposed, split or spread over 7 Å; Se core: a bonding that a classical potential proposed": {"r²SCAN": 0.034, "HSE06": 0.042, "dielectric-dependent r²SCAN hybrid": 0.04}, "another bonding, which relaxed from the start '5/7 ring, with every atom fourfold' (rings as seen along the line)": {"r²SCAN": 0.069, "HSE06": 0.071, "dielectric-dependent r²SCAN hybrid": 0.072}}, "agreement": "No method puts another form more than 0.005 eV/Å below r²SCAN's lowest.", "caution": "Some of these results are doubtful; see the notes after them.", "notes_on_the_results": {"caution": ["The forms' two cores ended from 21 to 25 Å apart along x. The elastic term makes up for that only roughly: one 60° core of Si differed by 0.06 eV/Å (18%) between 17 and 21 Å."]}}, "Kohn_Sham_levels": {"about": "In eV above the perfect crystal's valence edge, as the potential at the atoms farthest from the cores places it, and at the mesh's k-points. They include the shifts from the array's strain and its fault. Where has_gap is false, bands overlap or are partly filled. bands has up to four filled and four empty ones that reach into the gap (in a magnetic cell each is one spin's), each as its lowest and highest level, its filling, and at its end nearest mid-gap its shares within 2.3 bonds of the Zn core and the Se core (where an even spread gives 0.11).", "r²SCAN": {"crystal's_gap": 1.88, "highest_filled_level": 0.38, "lowest_empty_level": 1.77, "has_gap": true}, "HSE06": {"crystal's_gap": 2.42, "highest_filled_level": 0.51, "lowest_empty_level": 2.31, "has_gap": true, "bands": [[0.13, 0.29, 1.0, 0.01, 0.92], [0.16, 0.29, 1.0, 0.01, 0.92], [0.16, 0.4, 1.0, 0.91, 0.01], [0.41, 0.51, 1.0, 0.85, 0.01], [2.31, 3.17, 0.0, 0.18, 0.12]]}, "dielectric-dependent r²SCAN hybrid": {"crystal's_gap": 2.83, "highest_filled_level": 0.48, "lowest_empty_level": 2.7, "has_gap": true}}, "structure_in_r²SCAN": {"about": "z is along the line, and y normal to {111}. The atoms nearest to a core are given as element, x, y and z in Å from its middle, and Löwdin charge in e (less the cell's mean). Atoms count as bonded within 1.2 times the crystal's bond, and like ones that share no unlike neighbour within 1.22 times their covalent radii's sum and 1.4 bonds (1.5 if both lack a neighbour). A core is named after the element of most of its oddly bonded atoms.", "cell_ang": [[22.11, -20.92, -2.04], [19.76, 20.92, 1.73], [0.0, 0.0, 8.01]], "Zn core": {"period_ang": 4.01, "in_8.01_ang_of_line": {"rings_of_3_4_5_or_7_atoms": {"5": 2, "7": 4}, "atoms_without_their_four_usual_neighbours": {"Zn bonded to 2 Se and 1 Zn": 4}}, "shortest_and_longest_bonds_ang": {"Zn–Se": [2.39, 2.61], "Zn–Zn": [2.34, 2.34]}, "least_and_greatest_bond_angle_deg": [71, 151], "least_and_greatest_Voronoi_volume_percent_over_the_crystal's": [-8.2, 7.5], "electron's_potential_energy_around_it_over_the_far_atoms'_eV": 0.0, "atoms": ["Zn -0.60 -0.60 6.42 0.73", "Zn -0.60 -0.61 2.42 0.73", "Zn -1.37 1.12 5.04 0.73", "Zn -1.37 1.12 1.05 0.73", "Se 1.17 -1.43 7.98 -1.18", "Se 1.18 -1.43 3.97 -1.18", "Zn 2.26 -0.26 6.00 1.13", "Zn 2.26 -0.26 1.99 1.13", "Se 2.21 2.34 2.08 -1.13", "Se 2.21 2.34 6.08 -1.13", "Se -2.23 -2.46 2.15 -1.21", "Se -2.23 -2.46 6.16 -1.21", "Se -1.21 3.37 0.18 -1.18", "Se -1.22 3.37 4.19 -1.18", "Se -3.57 0.54 0.08 -1.21", "Se -3.57 0.54 4.09 -1.21", "Zn 1.22 3.50 4.10 1.14", "Zn 1.22 3.50 0.09 1.14", "Zn -3.46 -1.86 0.15 1.16", "Zn -3.46 -1.86 4.16 1.16", "Zn 1.14 -4.01 0.03 1.15", "Zn 1.14 -4.02 4.04 1.15"]}, "Se core": {"period_ang": 4.01, "in_8.01_ang_of_line": {"rings_of_3_4_5_or_7_atoms": {"5": 2, "7": 6}, "atoms_without_their_four_usual_neighbours": {"Se bonded to 1 Se and 2 Zn": 4}}, "shortest_and_longest_bonds_ang": {"Zn–Se": [2.39, 2.63], "Se–Se": [2.37, 2.37]}, "least_and_greatest_bond_angle_deg": [84, 127], "least_and_greatest_Voronoi_volume_percent_over_the_crystal's": [-8.1, 9.5], "electron's_potential_energy_around_it_over_the_far_atoms'_eV": 0.03, "atoms": ["Se 0.24 0.63 7.00 -0.61", "Se 0.24 0.63 2.99 -0.61", "Se 1.10 -1.09 5.62 -0.60", "Se 1.10 -1.09 1.62 -0.60", "Zn -1.86 1.23 5.96 1.13", "Zn -1.86 1.23 1.96 1.13", "Se -2.93 0.12 4.08 -1.12", "Se -2.93 0.12 0.07 -1.12", "Zn 2.09 2.20 3.42 1.16", "Zn 2.09 2.20 7.43 1.16", "Zn 0.77 -3.34 6.41 1.15", "Zn 0.77 -3.34 2.40 1.15", "Zn 3.45 -0.63 5.75 1.17", "Zn 3.45 -0.63 1.75 1.17", "Zn -2.73 -2.48 4.18 1.14", "Zn -2.73 -2.48 0.17 1.14", "Se 3.37 1.74 5.47 -1.18", "Se 3.37 1.74 1.46 -1.18", "Se -1.67 -3.57 6.19 -1.15", "Se -1.67 -3.57 2.18 -1.15", "Se -1.67 3.80 1.87 -1.15", "Se -1.67 3.80 5.88 -1.15"]}}, "run_times": ["r²SCAN relaxations of a clean dipole's atoms and cell, in the DFT code, 3 runs (308 to 312 atoms): 48 to 75 s each on one H100.", "r²SCAN single point of a clean dipole, with a search for lower electronic states, in the DFT code (308 atoms): 27 s on one H100.", "HSE06 single point of a clean dipole, with a search for lower electronic states, in the DFT code (308 atoms): 47 s on one H200.", "dielectric-dependent r²SCAN hybrid single point of a clean dipole, with a search for lower electronic states, in the DFT code (308 atoms): 65 s on one H200.", "r²SCAN relaxations of the stacking fault alone, in the DFT code (12 atoms): 66 s on 8 vCPUs (AMD EPYC).", "a search for other forms of the cores, with the learned potential PET-MAD, 3 runs (308 to 312 atoms): 463 to 620 s each on 16 vCPUs (AMD EPYC, Intel Xeon).", "r²SCAN single point of the perfect supercell, with a search for lower electronic states, in the DFT code (336 atoms): 27 s on one H200.", "HSE06 single point of the perfect supercell, with a search for lower electronic states, in the DFT code (336 atoms): 37 s on one H200.", "dielectric-dependent r²SCAN hybrid single point of the perfect supercell, with a search for lower electronic states, in the DFT code (336 atoms): 52 s on one H200.", "r²SCAN relaxations of a clean dipole's atoms and cell, in the DFT code, 2 runs (308 to 312 atoms): 57 to 61 s each on one H200."]}